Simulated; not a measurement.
{"material": "Pnma TiSi(210) on I4₁/a ZrGeO₄(001)", "family": "metals on semiconductors and insulators", "design": {"substrate": "ZrGeO4", "film": "TiSi", "fit": 1}, "method": "One abrupt interface between two stoichiometric slabs in vacuum, at 0 K, with the film strained to the substrate. Indices are on the axes of each space group's standard setting. Each crystal was relaxed beforehand in r²SCAN+rVV10 in VASP. The learned potential PET-MAD ranked its faces and endings, and with D3 chose the arrangement, and but for magnetic metals and some other magnets set the film's thinning and inner displacements and each slab's far face, which DFT holds as they are. r²SCAN+rVV10 in our DFT code (PAW, 480 eV, dipole correction) relaxed up to 6 Å on each side of the interface, and the same atoms of each slab alone, for up to three pairs of endings. The values are those of the pair with the highest work of separation less the cost of its two cuts, which is the potential's less what the bare slabs gain in DFT. Band edges are those of the unstrained bulk crystals in HSE06, plus any spin–orbit shift from r²SCAN in VASP, lined up by the atoms' potentials in each slab's middle, and followed to the interface along any field there.", "check_against_measurements": {"summary": "The barriers were compared with published measurements on 249 pairs, whatever face was measured and with a pair's two barriers related by its measured gap, and were 0.45 eV off for electrons and 0.53 for holes (root mean square), with the largest misses on wide gaps. Their differences between two substrates under one metal beat predicting none, though for electrons only narrowly without the gaps of over 5 eV, but those between two metals on one substrate didn't: they were 0.44 eV off against 0.38, though 70% of those measured at 0.2 eV or more had the right sign. The works were compared with those of 62 pairs, mostly from liquid drops on ceramics or glass and then raised by 28% (the median by which the solid metals' calculated surface energies exceed their liquids' measured surface tensions), and were 0.76 J/m² too high on average, most of all on nitrides, SiC and diamond, and their differences were worse than predicting none (1.04 against 0.54 J/m²). The dipole is unchecked. Where two metals' barriers were calculated to differ by 0.65 eV or more, the measured difference was typically a third of that, so a ranking of metals is the calculation's, and may not hold in real contacts. The 25 electron barriers that were calculated at 0.6 eV or less, with 1.5 eV or more for holes, were 0.5 eV too low on average. About a fifth of the library was added after this comparison: most of its magnets, ordered alloys and semimetals, every crystal of over 24 atoms, and those with Pr, Nd or a noble gas. Eleven electron barriers with those metals, seven of them Cr's, were then 0.77 eV off, or 0.43 without Cr on BN, which was 2.2 eV too low. Three more were stopped unfinished.", "properties": {"electron barrier": {"bar": "missed, with an error in a change of substrate of 0.63 eV, against a bar of 0.40 and 1.31 for predicting no change", "least_change_taken_as_resolved": "0.65 eV"}, "hole barrier": {"bar": "missed, with an error in a change of substrate of 0.80 eV, against a bar of 0.40 and 1.71 for predicting no change", "least_change_taken_as_resolved": "0.8 eV"}}, "failed": {"a barrier's change between two metals on one substrate": "an error of 0.44 eV, against a bar of 0.40 and 0.38 for predicting no change", "work of separation": "an error in a change of 1.04 J/m², against a bar of 0.45 and 0.54 for predicting no change"}}, "known_limit": "Against measurements of liquid metals on crystals with a gap, this method's works of separation did worse than predicting no change. They are those of ideal, clean faces, and can be many times the measured ones, above all on diamond, SiC and nitrides. Our DFT code often warns that a k-mesh, which is shifted off Γ, lacks the crystal's symmetry. For 107 bulk crystals with that warning, the HSE06 gaps were within 0.1 eV of VASP's. Its effect on the slabs is untested.", "warnings": ["Nothing tests how far the two crystals would react in time, or whether this interface could be grown. Other faces, endings or oxygen contents can give very different values."], "substrate": {"formula": "ZrGeO4", "space_group": "I4_1/a", "lattice_lengths_A": [4.869, 4.869, 10.553], "face": "(001)", "cells_in_the_ending": 1, "outer_planes_before_relaxing": "O₂, ZrGe at 0.9 Å, O₂ at 1.7 Å, O₂ at 2.6 Å", "on_the_relaxed_bare_face": "each element's outermost atom lies at a depth of 0.0 Å for O, 0.7 Å for Ge and 1.0 Å for Zr", "hse06_gap_eV": 5.82, "r2scan_rvv10_gap_without_spin_orbit_coupling_eV": 4.63, "spin_orbit_coupling_included": true, "bare_ionisation_energy_eV": 8.82, "bare_electron_affinity_eV": 3.0}, "film": {"formula": "TiSi", "space_group": "Pnma", "lattice_lengths_A": [6.5, 3.627, 4.988], "face": "(210)", "cells_in_the_ending": 1, "outer_planes_before_relaxing": "Ti₂Si₂, Ti₂Si₂ at 0.7 Å, Ti₂Si₂ at 2.5 Å", "on_the_relaxed_bare_face": "each element's outermost atom lies at a depth of 0.0 Å for Si and 0.4 Å for Ti", "note": "The lattice lengths are the unstrained crystal's, and the bare levels the strained film's.", "bare_work_function_eV": 4.45}, "fit": "1 cell of TiSi(210) on 2 of ZrGeO₄(001), with [001] along [100], in 47.4 Å² and 124 atoms; the film is strained by +0.0% and −2.4% in the plane and +0.8% along its normal", "values": {"electron_barrier_eV": 1.19, "hole_barrier_eV": 4.63, "work_of_separation_J_per_m2": 1.33, "shortest_distance_across_A": 1.99, "interface_dipole_eV": 0.26}, "standard_errors": {}, "definitions": {"electron_barrier_eV": "The substrate's conduction edge less the Fermi level.", "hole_barrier_eV": "The Fermi level less the substrate's valence edge.", "work_of_separation_J_per_m2": "The energy to part the interface into two relaxed slabs, with the film still strained.", "shortest_distance_across_A": "The shortest distance between an atom of the substrate and one of the film.", "interface_dipole_eV": "How far joining raises the film's levels against the substrate's, from where a common vacuum level puts them."}, "search": ["the learned potential PET-MAD, with D3's dispersion, relaxed 32 placings, and has a work of separation of 1.83 J/m² for this one", "ZrGeO₄ ends, before relaxing and in one cell of its face, in O₂, ZrGe at 0.9 Å, O₂ at 1.7 Å, O₂ at 2.6 Å", "TiSi ends, before relaxing and in one cell of its face, in Ti₂Si₂, Ti₂Si₂ at 0.7 Å, Ti₂Si₂ at 2.5 Å"], "other_endings": [], "bonding": "shortest distance across 1.99 Å (Ti–O, the film's atom first); contacts within 1.17 times their covalent radii and 0.7 Å of both atoms' shortest: Ti–O 8.4 per nm² at 1.99–2.31 Å, Si–Zr 4.2 per nm² at 2.82–3.07 Å", "structure": {"cell_A": [[4.869, 0.0, 0.0], [0.0, 9.737, 0.0], [0.0, 0.0, 43.2]], "symbols": "O O Zr Ge O O O O Zr Ge O O O O Zr Ge O O O O Zr Ge O O O O Zr Ge O O O O Zr Ge O O O O Zr Ge O O O O Zr Ge O O O O Zr Ge O O O O Zr Ge O O O O Zr Ge O O O O Zr Ge O O O O Zr Ge O O O O Zr Ge O O Si Si Ti Ti Ti Ti Si Si Si Si Ti Ti Ti Ti Si Si Si Si Ti Ti Ti Ti Si Si Si Si Ti Ti Ti Ti Si Si Si Si Ti Ti Ti Ti Si Si", "substrate_atoms": 84, "positions_from_the_learned_potential_A": [[3.82, 3.63, 6.65], [1.04, 1.23, 6.65], [2.43, 2.43, 7.61], [4.87, 9.74, 7.38], [3.62, 0.88, 8.32], [1.25, 3.98, 8.32], [1.32, 1.59, 9.35], [3.55, 3.28, 9.35], [2.43, 4.87, 10.17], [4.87, 2.43, 10.18], [0.84, 3.74, 11.03], [4.03, 1.13, 11.03], [1.59, 1.14, 11.95], [3.27, 3.73, 11.95], [0.0, 0.0, 12.82], [2.43, 2.43, 12.82], [1.14, 3.27, 13.68], [3.73, 1.59, 13.68], [3.73, 4.03, 14.59], [1.14, 0.84, 14.59], [0.0, 2.43, 15.45], [2.43, 0.0, 15.45], [3.27, 1.3, 16.32], [1.59, 3.57, 16.32], [4.03, 3.57, 17.23], [0.84, 1.3, 17.23], [2.43, 2.43, 18.09], [0.0, 0.0, 18.09], [3.57, 0.84, 18.96], [1.3, 4.03, 18.96], [1.32, 1.6, 19.91], [3.58, 3.28, 19.88], [2.43, 4.86, 20.69], [4.87, 2.44, 20.72], [0.87, 3.67, 21.66], [4.03, 1.13, 21.58], [1.61, 1.11, 22.66], [3.32, 3.77, 22.47], [4.83, 9.72, 23.34], [2.48, 2.48, 23.35], [1.44, 3.49, 24.34], [3.92, 1.73, 24.12], [3.82, 8.5, 6.65], [1.04, 6.1, 6.65], [2.43, 7.3, 7.61], [4.87, 4.87, 7.38], [3.62, 5.75, 8.32], [1.25, 8.85, 8.32], [1.32, 6.46, 9.35], [3.55, 8.14, 9.35], [2.43, 9.74, 10.17], [4.87, 7.3, 10.18], [0.84, 8.61, 11.03], [4.03, 6.0, 11.03], [1.59, 6.01, 11.95], [3.27, 8.6, 11.95], [0.0, 4.87, 12.82], [2.43, 7.3, 12.82], [1.14, 8.14, 13.68], [3.73, 6.46, 13.68], [3.73, 8.9, 14.59], [1.14, 5.71, 14.59], [0.0, 7.3, 15.45], [2.43, 4.87, 15.45], [3.27, 6.17, 16.32], [1.59, 8.44, 16.32], [4.03, 8.44, 17.23], [0.84, 6.17, 17.23], [2.43, 7.3, 18.09], [0.0, 4.87, 18.09], [3.57, 5.71, 18.96], [1.3, 8.9, 18.96], [1.31, 6.46, 19.88], [3.57, 8.15, 19.89], [2.44, 0.0, 20.69], [4.86, 7.29, 20.71], [0.87, 8.55, 21.63], [3.99, 6.03, 21.59], [1.51, 5.99, 22.52], [3.26, 8.63, 22.52], [4.85, 4.85, 23.34], [2.3, 7.37, 23.27], [1.04, 8.16, 24.24], [3.51, 6.4, 24.16], [1.85, 1.91, 36.55], [0.87, 6.78, 36.55], [0.75, 9.28, 36.11], [1.97, 4.41, 36.11], [4.37, 2.47, 35.65], [3.22, 7.34, 35.65], [3.23, 0.17, 35.78], [4.36, 5.04, 35.78], [1.92, 8.99, 33.94], [0.81, 4.12, 33.94], [0.79, 6.67, 33.86], [1.93, 1.8, 33.86], [4.4, 9.59, 33.32], [3.19, 4.72, 33.32], [3.32, 7.26, 33.15], [4.27, 2.4, 33.15], [1.87, 6.34, 31.53], [0.86, 1.47, 31.53], [0.78, 4.02, 31.4], [1.94, 8.89, 31.4], [4.38, 6.93, 30.87], [3.22, 2.06, 30.87], [3.28, 4.61, 30.77], [4.31, 9.48, 30.75], [1.86, 3.7, 29.1], [0.87, 8.57, 29.07], [0.75, 1.37, 28.96], [1.97, 6.25, 28.99], [4.38, 4.3, 28.51], [3.23, 9.16, 28.47], [3.23, 1.97, 28.31], [4.35, 6.84, 28.33], [1.84, 0.97, 26.56], [0.85, 5.84, 26.63], [0.82, 8.38, 26.41], [1.84, 3.52, 26.49], [4.31, 1.6, 26.08], [3.25, 6.45, 26.09], [3.32, 8.97, 25.92], [4.21, 4.11, 26.01]], "relaxed_positions_A": [[3.82, 3.63, 6.65], [1.04, 1.23, 6.65], [2.43, 2.43, 7.61], [4.87, 9.74, 7.38], [3.62, 0.88, 8.32], [1.25, 3.98, 8.32], [1.32, 1.59, 9.35], [3.55, 3.28, 9.35], [2.43, 4.87, 10.17], [4.87, 2.43, 10.18], [0.84, 3.74, 11.03], [4.03, 1.13, 11.03], [1.59, 1.14, 11.95], [3.27, 3.73, 11.95], [0.0, 0.0, 12.82], [2.43, 2.43, 12.82], [1.14, 3.27, 13.68], [3.73, 1.59, 13.68], [3.73, 4.03, 14.59], [1.14, 0.84, 14.59], [0.0, 2.43, 15.45], [2.43, 0.0, 15.45], [3.27, 1.3, 16.32], [1.59, 3.57, 16.32], [4.03, 3.57, 17.23], [0.84, 1.3, 17.23], [2.43, 2.43, 18.09], [0.0, 0.0, 18.09], [3.57, 0.84, 18.96], [1.3, 4.03, 18.96], [1.31, 1.59, 19.89], [3.58, 3.28, 19.86], [2.43, 4.87, 20.74], [4.87, 2.44, 20.73], [0.88, 3.68, 21.63], [4.03, 1.12, 21.56], [1.62, 1.11, 22.65], [3.34, 3.74, 22.47], [4.83, 9.71, 23.36], [2.49, 2.46, 23.39], [1.42, 3.47, 24.33], [3.92, 1.68, 24.13], [3.82, 8.5, 6.65], [1.04, 6.1, 6.65], [2.43, 7.3, 7.61], [4.87, 4.87, 7.38], [3.62, 5.75, 8.32], [1.25, 8.85, 8.32], [1.32, 6.46, 9.35], [3.55, 8.14, 9.35], [2.43, 9.74, 10.17], [4.87, 7.3, 10.18], [0.84, 8.61, 11.03], [4.03, 6.0, 11.03], [1.59, 6.01, 11.95], [3.27, 8.6, 11.95], [0.0, 4.87, 12.82], [2.43, 7.3, 12.82], [1.14, 8.14, 13.68], [3.73, 6.46, 13.68], [3.73, 8.9, 14.59], [1.14, 5.71, 14.59], [0.0, 7.3, 15.45], [2.43, 4.87, 15.45], [3.27, 6.17, 16.32], [1.59, 8.44, 16.32], [4.03, 8.44, 17.23], [0.84, 6.17, 17.23], [2.43, 7.3, 18.09], [0.0, 4.87, 18.09], [3.57, 5.71, 18.96], [1.3, 8.9, 18.96], [1.29, 6.46, 19.86], [3.57, 8.15, 19.86], [2.44, -0.0, 20.74], [4.86, 7.29, 20.73], [0.86, 8.57, 21.6], [3.98, 6.02, 21.58], [1.5, 6.01, 22.52], [3.26, 8.6, 22.51], [4.86, 4.83, 23.37], [2.32, 7.35, 23.34], [1.02, 8.15, 24.22], [3.52, 6.36, 24.16], [1.89, 1.95, 36.62], [0.91, 6.82, 36.62], [0.79, 9.31, 36.19], [2.0, 4.44, 36.19], [4.41, 2.5, 35.72], [3.26, 7.37, 35.72], [3.27, 0.21, 35.86], [4.39, 5.07, 35.85], [1.95, 9.02, 34.01], [0.84, 4.15, 34.01], [0.83, 6.7, 33.93], [1.97, 1.84, 33.93], [4.43, 9.62, 33.39], [3.23, 4.76, 33.39], [3.35, 7.3, 33.22], [4.31, 2.43, 33.22], [1.9, 6.37, 31.6], [0.89, 1.5, 31.6], [0.81, 4.05, 31.47], [1.98, 8.92, 31.47], [4.41, 6.96, 30.94], [3.25, 2.1, 30.94], [3.32, 4.65, 30.82], [4.34, 9.51, 30.8], [1.89, 3.69, 29.18], [0.91, 8.57, 29.14], [0.78, 1.37, 29.01], [2.01, 6.25, 29.04], [4.4, 4.29, 28.54], [3.26, 9.15, 28.5], [3.26, 1.96, 28.38], [4.38, 6.84, 28.38], [1.89, 0.96, 26.59], [0.88, 5.84, 26.66], [0.84, 8.37, 26.46], [1.87, 3.5, 26.59], [4.36, 1.61, 26.11], [3.26, 6.43, 26.13], [3.35, 8.97, 25.94], [4.23, 4.11, 26.03]], "largest_force_eV_per_A": 0.07}, "run_times": ["structure search with the learned potential PET-MAD and D3 (124 atoms): 348 s on 16 vCPUs (AMD EPYC).", "r²SCAN+rVV10 potentials and edges of a bulk crystal in our DFT code (12 atoms): 6 s on 16 vCPUs (AMD EPYC).", "HSE06 band edges of a bulk crystal in our DFT code (12 atoms): 14 s on 16 vCPUs (AMD EPYC).", "r²SCAN+rVV10 relaxation of a slab in our DFT code, 3 runs (40 to 124 atoms): 34 to 328 s each on 16 vCPUs (AMD EPYC, Intel Xeon).", "r²SCAN+rVV10 single point of a slab in our DFT code, 3 runs (40 to 124 atoms): 31 to 242 s each on 16 vCPUs (AMD EPYC)."]}